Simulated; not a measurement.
{"material": "P-3m1 SrMg₂Sb₂(0001) on C2/m Gd₃BiO₃(100)", "family": "junctions of semiconductors and insulators", "design": {"substrate": "Gd3BiO3", "film": "SrMg2Sb2", "fit": 1}, "method": "One abrupt interface between two stoichiometric slabs in vacuum, at 0 K, with the film strained to the substrate. Indices are on the axes of each space group's standard setting. Each crystal was relaxed beforehand in r²SCAN+rVV10 in VASP. The learned potential PET-MAD ranked its faces and endings, and with D3 chose the arrangement, and but for magnetic metals and some other magnets set the film's thinning and inner displacements and each slab's far face, which DFT holds as they are. r²SCAN+rVV10 in our DFT code (PAW, 480 eV, dipole correction) relaxed up to 6 Å on each side of the interface, and the same atoms of each slab alone, for up to three pairs of endings. The values are those of the pair with the highest work of separation less the cost of its two cuts, which is the potential's less what the bare slabs gain in DFT. Band edges are those of the unstrained bulk crystals in HSE06, plus any spin–orbit shift from r²SCAN in VASP, lined up by the atoms' potentials in each slab's middle, and followed to the interface along any field there.", "check_against_measurements": {"summary": "The valence offsets were compared with published measurements on 103 pairs, whatever face was measured, and the conduction offsets on 40, many of them derived from measured gaps. They were 0.91 and 0.93 eV off (root mean square). Half of the valence offsets were within 0.38 eV, but 19 missed by over 1 eV, and the worst by 3.9 eV. Sorted afterwards, those with a face that is said to be made neutral by a partly filled plane, or with a warning of a field, did no better than predicting no change, and those with a gap of over 6 eV were about 1.2 eV off. The work and the dipole are unchecked. About a fifth of the library was added after this comparison: most of its magnets, ordered alloys and semimetals, every crystal of over 24 atoms, and those with Pr, Nd or a noble gas.", "properties": {"valence offset": {"bar": "missed, with a mean error in a change of 0.92 eV, against a bar of 0.35 and 1.76 for predicting no change", "least_change_taken_as_resolved": "0.95 eV"}, "conduction offset": {"bar": "missed, with a mean error in a change of 0.70 eV, against a bar of 0.35 and 1.42 for predicting no change", "least_change_taken_as_resolved": "0.95 eV"}}}, "known_limit": "Where our DFT code holds a lanthanide's 4f shell in the core, it uses pslibrary's PAW files with an added f projector. That projector was set by agreement with VASP, so a repeat in VASP isn't wholly independent.", "warnings": ["Spin–orbit coupling may close or invert Gd₃BiO₃'s gap, which these edges don't allow for, so they may be out by a few tenths of an eV.", "The 4f electrons of Gd are held in the core, as for a trivalent atom, by pslibrary's PAW files with an added f projector that was set by agreement with VASP.", "Nothing tests how far the two crystals would react in time, or whether this interface could be grown. Other faces, endings or oxygen contents can give very different values."], "caution": "Some of these results are doubtful; see the notes after them.", "substrate": {"formula": "Gd3BiO3", "space_group": "C2/m", "lattice_lengths_A": [13.196, 3.935, 11.794], "face": "(100)", "cells_in_the_ending": 1, "outer_planes_before_relaxing": "O, Gd₂Bi at 0.7 Å, GdO at 1.1 Å, O at 1.5 Å", "on_the_relaxed_bare_face": "each element's outermost atom lies at a depth of 0.0 Å for O, 0.4 Å for Bi and 0.6 Å for Gd", "hse06_gap_eV": 0.62, "r2scan_rvv10_gap_without_spin_orbit_coupling_eV": 0.48, "spin_orbit_coupling_included": true, "bare_ionisation_energy_eV": 2.58, "bare_electron_affinity_eV": 1.96}, "film": {"formula": "SrMg2Sb2", "space_group": "P-3m1", "lattice_lengths_A": [4.714, 4.714, 7.824], "face": "(0001)", "cells_in_the_ending": 1, "outer_planes_before_relaxing": "Mg, Sb at 0.9 Å, Sr at 2.9 Å", "on_the_relaxed_bare_face": "each element's outermost atom lies at a depth of 0.0 Å for Mg, 0.6 Å for Sb and 2.7 Å for Sr", "note": "The lattice lengths are the unstrained crystal's, and the bare levels the strained film's.", "hse06_gap_eV": 1.29, "r2scan_rvv10_gap_without_spin_orbit_coupling_eV": 1.3, "spin_orbit_coupling_included": true, "bare_ionisation_energy_eV": 3.85, "bare_electron_affinity_eV": 2.56}, "fit": "5 cells of SrMg₂Sb₂(0001) on 2 of Gd₃BiO₃(100), with [1-100] along [010], in 92.8 Å² and 187 atoms; the film is strained by +0.1% and −3.6% in the plane and +1.2% along its normal", "values": {"valence_offset_eV": -1.02, "conduction_offset_eV": -0.35, "work_of_separation_J_per_m2": 1.02, "shortest_distance_across_A": 1.98, "interface_dipole_eV": 0.25, "alignment": "staggered (type II), with the lower conduction edge in SrMg₂Sb₂ and the higher valence edge in Gd₃BiO₃"}, "standard_errors": {}, "definitions": {"valence_offset_eV": "The film's valence edge less the substrate's.", "conduction_offset_eV": "The film's conduction edge less the substrate's.", "work_of_separation_J_per_m2": "The energy to part the interface into two relaxed slabs, with the film still strained.", "shortest_distance_across_A": "The shortest distance between an atom of the substrate and one of the film.", "interface_dipole_eV": "How far joining raises the film's levels against the substrate's, from where a common vacuum level puts them."}, "search": ["the learned potential PET-MAD, with D3's dispersion, relaxed 32 placings, and has a work of separation of 1.07 J/m² for this one", "Gd₃BiO₃ ends, before relaxing and in one cell of its face, in O, Gd₂Bi at 0.7 Å, GdO at 1.1 Å, O at 1.5 Å", "SrMg₂Sb₂ ends, before relaxing and in one cell of its face, in Mg, Sb at 0.9 Å, Sr at 2.9 Å", "the potential has no spin, and was given Y in place of Gd"], "other_endings": [], "bonding": "shortest distance across 1.98 Å (Mg–O, the film's atom first); contacts within 1.17 times their covalent radii and 0.7 Å of both atoms' shortest: Mg–O 2.2 per nm² at 1.98 Å, Mg–Bi 3.2 per nm² at 2.81–3.35 Å, Mg–Gd 2.2 per nm² at 3.29 Å, Sb–Gd 6.5 per nm² at 3.46–3.83 Å", "structure": {"cell_A": [[-7.869, 0.0, 0.0], [-3.935, -11.794, 0.0], [0.0, 0.0, 60.48]], "symbols": "O Bi Gd Gd Gd O O O O Gd Gd Gd Bi O O Bi Gd Gd Gd O O O O Gd Gd Gd Bi O O Bi Gd Gd Gd O O O O Gd Gd Gd Bi O O Bi Gd Gd Gd O O O O Gd Gd Gd Bi O O Bi Gd Gd Gd O O O O Gd Gd Gd Bi O O Bi Gd Gd Gd O O O O Gd Gd Gd Bi O O Bi Gd Gd Gd O O O O Gd Gd Gd Bi O O Bi Gd Gd Gd O O O O Gd Gd Gd Bi O Mg Sb Sr Sb Mg Mg Sb Sr Sb Mg Mg Sb Sr Sb Mg Mg Sb Sr Sb Mg Mg Sb Sr Sb Mg Mg Sb Sr Sb Mg Mg Sb Sr Sb Mg Mg Sb Sr Sb Mg Mg Sb Sr Sb Mg Mg Sb Sr Sb Mg Mg Sb Sr Sb Mg Mg Sb Sr Sb Mg Mg Sb Sr Sb Mg Mg Sb Sr Sb Mg Mg Sb Sr Sb Mg", "substrate_atoms": 112, "positions_from_the_learned_potential_A": [[-3.94, -8.83, 7.84], [-5.9, -3.73, 8.05], [-7.87, -6.65, 8.46], [-7.87, -1.17, 8.52], [-5.9, -9.48, 8.65], [-5.9, -0.04, 8.8], [-5.9, -7.32, 9.17], [-3.94, -5.97, 10.56], [-7.87, -1.45, 10.72], [-7.87, -3.8, 10.87], [-5.91, -0.3, 11.21], [-5.9, -6.72, 11.35], [-7.87, -9.6, 11.33], [-5.9, -4.24, 11.94], [-5.9, -0.42, 13.4], [-3.93, -6.85, 14.06], [-5.9, -9.69, 14.08], [-5.9, -4.28, 14.17], [-7.87, -0.87, 14.44], [-3.93, -3.19, 14.53], [-7.87, -10.49, 14.87], [-5.9, -9.11, 16.27], [-5.9, -4.61, 16.61], [-5.9, -6.93, 16.7], [-3.93, -3.52, 16.97], [-3.93, -9.9, 17.06], [-5.9, -0.95, 17.08], [-7.87, -7.38, 17.74], [-3.93, -3.58, 19.2], [-5.9, -10.01, 19.86], [-7.87, -1.05, 19.87], [-7.87, -7.44, 19.96], [-5.9, -4.03, 20.24], [-5.9, -6.35, 20.33], [-5.9, -1.85, 20.66], [-3.93, -0.47, 22.07], [-7.87, -7.77, 22.4], [-7.87, -10.08, 22.49], [-5.9, -6.67, 22.76], [-5.9, -1.27, 22.86], [-7.87, -4.11, 22.87], [-5.9, -10.54, 23.53], [-5.91, -6.76, 24.99], [-3.94, -1.39, 25.64], [-5.92, -4.18, 25.68], [-5.92, -10.6, 25.74], [-7.87, -7.19, 26.07], [-3.94, -9.48, 26.12], [-7.84, -5.0, 26.47], [-5.83, -3.57, 27.98], [-5.83, -10.92, 28.01], [-6.06, -1.35, 28.42], [-3.92, -9.91, 28.43], [-3.92, -4.57, 28.48], [-5.7, -7.27, 28.88], [-8.04, -2.2, 29.21], [-7.87, -8.83, 7.84], [-1.97, -3.73, 8.05], [-3.94, -6.65, 8.46], [-3.94, -1.17, 8.52], [-9.84, -9.48, 8.65], [-1.97, -0.04, 8.8], [-9.84, -7.32, 9.17], [-7.87, -5.97, 10.56], [-3.94, -1.45, 10.72], [-3.94, -3.8, 10.87], [-1.97, -0.3, 11.21], [-9.84, -6.72, 11.35], [-3.93, -9.6, 11.33], [-1.97, -4.24, 11.94], [-1.97, -0.42, 13.4], [-7.87, -6.85, 14.06], [-9.84, -9.69, 14.08], [-1.97, -4.28, 14.17], [-3.93, -0.87, 14.44], [-7.87, -3.19, 14.53], [-3.93, -10.49, 14.87], [-9.84, -9.11, 16.27], [-1.97, -4.61, 16.61], [-9.84, -6.93, 16.7], [-7.87, -3.52, 16.97], [-7.87, -9.9, 17.06], [-1.97, -0.95, 17.08], [-3.93, -7.38, 17.74], [-7.87, -3.58, 19.2], [-9.84, -10.01, 19.86], [-3.93, -1.05, 19.87], [-3.93, -7.44, 19.96], [-1.97, -4.03, 20.24], [-9.84, -6.35, 20.33], [-1.97, -1.85, 20.66], [-7.87, -0.47, 22.07], [-3.93, -7.77, 22.4], [-3.93, -10.08, 22.49], [-9.84, -6.67, 22.76], [-1.97, -1.27, 22.86], [-3.93, -4.11, 22.87], [-9.84, -10.54, 23.53], [-9.8, -6.72, 24.99], [-7.88, -1.39, 25.64], [-1.95, -4.23, 25.66], [-9.81, -10.57, 25.73], [-3.94, -7.19, 25.98], [-7.84, -9.49, 26.21], [-3.95, -5.02, 26.35], [-2.07, -3.62, 27.86], [-9.93, -10.88, 27.94], [-2.13, -1.39, 28.41], [-7.89, -10.13, 28.63], [-7.9, -4.36, 28.62], [-9.8, -7.28, 28.62], [-4.09, -0.49, 29.21], [-7.56, -0.17, 52.64], [-4.9, -9.61, 52.03], [-10.14, -9.61, 49.9], [-7.5, -0.17, 47.88], [-4.85, -9.61, 46.95], [-7.53, -0.17, 44.97], [-4.88, -9.61, 44.04], [-10.13, -9.61, 42.0], [-7.5, -0.17, 39.96], [-4.85, -9.61, 39.03], [-7.53, -0.17, 37.05], [-4.88, -9.61, 36.12], [-10.08, -9.71, 34.15], [-11.33, -11.55, 31.5], [-4.97, -9.07, 31.42], [-3.62, -2.53, 52.64], [-4.9, -0.17, 52.03], [-2.27, -0.17, 49.9], [-3.57, -2.53, 47.88], [-4.85, -0.17, 46.95], [-3.6, -2.53, 44.97], [-4.88, -0.17, 44.04], [-2.26, -0.17, 42.0], [-3.57, -2.53, 39.96], [-4.85, -0.17, 39.03], [-3.6, -2.53, 37.05], [-4.88, -0.17, 36.12], [-2.16, -0.13, 34.02], [-3.45, -2.92, 31.51], [-4.55, -0.39, 31.15], [-3.62, -7.25, 52.64], [-4.9, -4.89, 52.03], [-2.27, -4.89, 49.9], [-3.57, -7.25, 47.88], [-4.85, -4.89, 46.95], [-3.6, -7.25, 44.97], [-4.88, -4.89, 44.04], [-2.26, -4.89, 42.0], [-3.57, -7.25, 39.96], [-4.85, -4.89, 39.03], [-3.6, -7.25, 37.05], [-4.88, -4.89, 36.12], [-2.21, -4.79, 34.16], [-3.5, -7.25, 32.72], [-4.97, -5.39, 31.48], [-7.56, -4.89, 52.64], [-0.97, -2.53, 52.03], [-6.21, -2.53, 49.9], [-7.5, -4.89, 47.88], [-0.92, -2.53, 46.95], [-7.53, -4.89, 44.97], [-0.95, -2.53, 44.04], [-6.19, -2.53, 42.0], [-7.5, -4.89, 39.96], [-0.92, -2.53, 39.03], [-7.53, -4.89, 37.05], [-0.95, -2.53, 36.12], [-6.1, -2.56, 34.03], [-7.59, -4.83, 31.95], [-8.48, -2.29, 31.16], [-7.56, -9.61, 52.64], [-8.84, -7.25, 52.03], [-6.21, -7.25, 49.9], [-7.5, -9.61, 47.88], [-8.79, -7.25, 46.95], [-7.53, -9.61, 44.97], [-8.82, -7.25, 44.04], [-6.19, -7.25, 42.0], [-7.5, -9.61, 39.96], [-8.79, -7.25, 39.03], [-7.53, -9.61, 37.05], [-8.82, -7.25, 36.12], [-6.29, -7.25, 34.22], [-7.59, -9.67, 31.94], [-8.99, -7.25, 31.3]], "relaxed_positions_A": [[-3.94, -8.83, 7.84], [-5.9, -3.73, 8.05], [-7.87, -6.65, 8.46], [-7.87, -1.17, 8.52], [-5.9, -9.48, 8.65], [-5.9, -0.04, 8.8], [-5.9, -7.32, 9.17], [-3.94, -5.97, 10.56], [-7.87, -1.45, 10.72], [-7.87, -3.8, 10.87], [-5.91, -0.3, 11.21], [-5.9, -6.72, 11.35], [-7.87, -9.6, 11.33], [-5.9, -4.24, 11.94], [-5.9, -0.42, 13.4], [-3.93, -6.85, 14.06], [-5.9, -9.69, 14.08], [-5.9, -4.28, 14.17], [-7.87, -0.87, 14.44], [-3.93, -3.19, 14.53], [-7.87, -10.49, 14.87], [-5.9, -9.11, 16.27], [-5.9, -4.61, 16.61], [-5.9, -6.93, 16.7], [-3.93, -3.52, 16.97], [-3.93, -9.9, 17.06], [-5.9, -0.95, 17.08], [-7.87, -7.38, 17.74], [-3.93, -3.58, 19.2], [-5.9, -10.01, 19.86], [-7.87, -1.05, 19.87], [-7.87, -7.44, 19.96], [-5.9, -4.03, 20.24], [-5.9, -6.35, 20.33], [-5.9, -1.85, 20.66], [-3.93, -0.47, 22.07], [-7.87, -7.77, 22.4], [-7.87, -10.08, 22.49], [-5.9, -6.67, 22.76], [-5.9, -1.27, 22.86], [-7.87, -4.11, 22.87], [-5.9, -10.54, 23.53], [-5.9, -6.75, 24.99], [-3.95, -1.39, 25.7], [-5.91, -4.14, 25.69], [-5.92, -10.64, 25.77], [-7.86, -7.2, 26.08], [-3.95, -9.49, 26.17], [-7.84, -4.98, 26.48], [-5.83, -3.59, 28.01], [-5.83, -10.9, 28.07], [-6.06, -1.36, 28.46], [-3.92, -9.81, 28.47], [-3.91, -4.64, 28.54], [-5.84, -7.26, 28.89], [-8.03, -2.23, 29.31], [-7.87, -8.83, 7.84], [-1.97, -3.73, 8.05], [-3.94, -6.65, 8.46], [-3.94, -1.17, 8.52], [-9.84, -9.48, 8.65], [-1.97, -0.04, 8.8], [-9.84, -7.32, 9.17], [-7.87, -5.97, 10.56], [-3.94, -1.45, 10.72], [-3.94, -3.8, 10.87], [-1.97, -0.3, 11.21], [-9.84, -6.72, 11.35], [-3.93, -9.6, 11.33], [-1.97, -4.24, 11.94], [-1.97, -0.42, 13.4], [-7.87, -6.85, 14.06], [-9.84, -9.69, 14.08], [-1.97, -4.28, 14.17], [-3.93, -0.87, 14.44], [-7.87, -3.19, 14.53], [-3.93, -10.49, 14.87], [-9.84, -9.11, 16.27], [-1.97, -4.61, 16.61], [-9.84, -6.93, 16.7], [-7.87, -3.52, 16.97], [-7.87, -9.9, 17.06], [-1.97, -0.95, 17.08], [-3.93, -7.38, 17.74], [-7.87, -3.58, 19.2], [-9.84, -10.01, 19.86], [-3.93, -1.05, 19.87], [-3.93, -7.44, 19.96], [-1.97, -4.03, 20.24], [-9.84, -6.35, 20.33], [-1.97, -1.85, 20.66], [-7.87, -0.47, 22.07], [-3.93, -7.77, 22.4], [-3.93, -10.08, 22.49], [-9.84, -6.67, 22.76], [-1.97, -1.27, 22.86], [-3.93, -4.11, 22.87], [-9.84, -10.54, 23.53], [-9.8, -6.75, 24.99], [-7.88, -1.39, 25.71], [-1.94, -4.17, 25.68], [-9.81, -10.62, 25.77], [-3.93, -7.2, 25.98], [-7.85, -9.52, 26.24], [-3.95, -5.01, 26.39], [-2.06, -3.62, 27.92], [-9.93, -10.87, 28.01], [-2.12, -1.37, 28.46], [-7.88, -10.07, 28.67], [-7.88, -4.42, 28.66], [-9.78, -7.27, 28.59], [-4.09, -0.47, 29.31], [-7.61, -0.17, 52.77], [-4.95, -9.61, 52.15], [-10.19, -9.6, 50.02], [-7.55, -0.17, 48.0], [-4.9, -9.6, 47.08], [-7.58, -0.17, 45.09], [-4.93, -9.6, 44.17], [-10.18, -9.6, 42.13], [-7.55, -0.17, 40.08], [-4.9, -9.6, 39.16], [-7.58, -0.17, 37.17], [-4.93, -9.6, 36.25], [-10.14, -9.68, 34.25], [-11.4, -11.59, 31.67], [-5.05, -9.09, 31.47], [-3.67, -2.53, 52.77], [-4.95, -0.17, 52.15], [-2.32, -0.17, 50.02], [-3.62, -2.53, 48.0], [-4.9, -0.17, 47.08], [-3.65, -2.53, 45.09], [-4.93, -0.17, 44.17], [-2.31, -0.17, 42.13], [-3.62, -2.53, 40.08], [-4.9, -0.17, 39.16], [-3.65, -2.53, 37.17], [-4.93, -0.17, 36.25], [-2.21, -0.14, 34.11], [-3.52, -2.89, 31.66], [-4.61, -0.35, 31.22], [-3.67, -7.24, 52.77], [-4.95, -4.89, 52.15], [-2.32, -4.89, 50.02], [-3.62, -7.24, 48.0], [-4.9, -4.89, 47.08], [-3.65, -7.24, 45.09], [-4.93, -4.88, 44.17], [-2.31, -4.89, 42.13], [-3.62, -7.24, 40.08], [-4.9, -4.89, 39.16], [-3.65, -7.24, 37.17], [-4.93, -4.88, 36.25], [-2.27, -4.81, 34.26], [-3.54, -7.24, 32.73], [-5.05, -5.37, 31.53], [-7.61, -4.89, 52.77], [-1.01, -2.53, 52.15], [-6.26, -2.53, 50.02], [-7.55, -4.89, 48.0], [-0.97, -2.53, 47.08], [-7.58, -4.89, 45.09], [-0.99, -2.53, 44.17], [-6.24, -2.53, 42.13], [-7.55, -4.89, 40.08], [-0.97, -2.53, 39.16], [-7.58, -4.89, 37.17], [-0.99, -2.53, 36.25], [-6.15, -2.55, 34.12], [-7.64, -4.85, 32.11], [-8.53, -2.34, 31.22], [-7.61, -9.6, 52.77], [-8.88, -7.25, 52.15], [-6.26, -7.25, 50.02], [-7.55, -9.6, 48.0], [-8.84, -7.24, 47.08], [-7.58, -9.6, 45.09], [-8.86, -7.24, 44.17], [-6.24, -7.25, 42.13], [-7.55, -9.6, 40.08], [-8.84, -7.24, 39.16], [-7.58, -9.6, 37.17], [-8.86, -7.24, 36.25], [-6.33, -7.25, 34.31], [-7.64, -9.64, 32.09], [-9.01, -7.25, 31.3]], "largest_force_eV_per_A": 0.031}, "notes_on_the_results": {"warnings": ["The slab of Gd₃BiO₃ carries a field, by which its levels are put 0.18 eV higher at the interface than in its middle. The values are less sure for that.", "Alone, the slab of Gd₃BiO₃ has states deep in its gap, as a face that isn't fully reconstructed does. Its bare levels, the dipole and the work may therefore be far from a real surface's, and so may the line-up where the crystals hardly bond.", "The joined cell has rearranged, moving an atom of O in Gd₃BiO₃ by 1.4 Å, and another search could end elsewhere.", "Alone, the slab of Gd₃BiO₃ has rearranged, moving an atom of O by 1.3 Å, much as in the joined cell. Its bare levels are that slab's, and the work is measured against it."]}, "run_times": ["structure search with the learned potential PET-MAD and D3 (187 atoms): 403 s on 16 vCPUs (AMD EPYC).", "r²SCAN+rVV10 potentials and edges of a bulk crystal in our DFT code (14 atoms): 13 s on 16 vCPUs (Intel Xeon).", "HSE06 band edges of a bulk crystal in our DFT code (14 atoms): 165 s on 16 vCPUs (Intel Xeon).", "r²SCAN+rVV10 potentials and edges of a bulk crystal in our DFT code (5 atoms): 6 s on 16 vCPUs (AMD EPYC).", "HSE06 band edges of a bulk crystal in our DFT code (5 atoms): 12 s on 16 vCPUs (AMD EPYC).", "r²SCAN+rVV10 relaxation of a slab in our DFT code, 4 runs (112 to 187 atoms): 718 to 4,880 s each on 16 vCPUs (AMD EPYC, Intel Xeon).", "r²SCAN+rVV10 single point of a slab in our DFT code (187 atoms): 701 s on 60 vCPUs (Intel Xeon).", "r²SCAN+rVV10 single point of a slab in our DFT code (112 atoms): 414 s on 16 vCPUs (Intel Xeon).", "r²SCAN+rVV10 relaxation of a slab in our DFT code (75 atoms): 31 s on 16 vCPUs (AMD EPYC).", "r²SCAN+rVV10 single point of a slab in our DFT code (75 atoms): 64 s on 16 vCPUs (Intel Xeon)."]}